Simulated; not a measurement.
{"material": "amorphous Y₃₂Si₂₈Mg₂₇Al₁₃ oxide", "family": "silicate, aluminate and oxynitride glasses", "design": {"Al": 13, "Mg": 27, "Sr": 0, "La": 0, "Y": 32, "Sc": 0, "Ta": 0, "Ti": 0, "nitrogen": 0}, "nominal_atomic_percent": {"Y": 12.77, "Si": 11.18, "Mg": 10.78, "Al": 5.19, "O": 60.08}, "method": "One small cell of this glass, which a learned potential quenched from the melt. r²SCAN in the DFT code relaxed the atoms without spin, in a cell whose volume the potential had set, and HSE06 was run on the result. A gap lies between a cell's highest filled and lowest empty levels at Γ, so tail and defect states count. The formation energy is from the elements' crystals and O₂ and N₂ molecules, with no correction. The quench is many orders of magnitude faster than any real melt's, and the glass has no hydrogen or pores, so a deposited film may be denser or lighter. This composition may crystallise or unmix when it is really melted.", "check_against_measurements": "None of these values has been checked against measurements.", "atoms_in_the_cell": {"Al": 4, "Mg": 8, "O": 47, "Si": 9, "Y": 10}, "shows_crystalline_order": false, "formation_energy_ev_per_atom": -3.275, "r2scan_gap_ev": 4.649, "hse06_gap_ev": 5.689, "relaxation": {"converged": true, "steps": 6, "energy_change_ev": -0.078, "largest_force_left_ev_per_angstrom": 0.031}, "structure_from_the_learned_potential": {"cubic_cell_side_angstrom": 9.982, "positions_angstrom": {"Al": [[7.619, 1.998, 6.54], [3.041, 5.061, 0.238], [7.368, 2.355, 1.71], [3.321, 4.594, 3.373]], "Mg": [[5.614, 0.476, 3.628], [3.152, 4.223, 7.361], [5.995, 4.151, 9.04], [0.148, 4.901, 9.683], [4.104, 2.286, 1.598], [8.367, 5.496, 6.604], [2.072, 7.764, 8.728], [3.207, 8.679, 5.246]], "O": [[3.597, 2.999, 4.194], [2.443, 8.993, 7.07], [4.631, 7.748, 1.691], [9.398, 5.266, 1.512], [9.457, 9.776, 4.167], [7.05, 9.293, 2.981], [5.108, 8.741, 4.758], [5.151, 7.445, 7.282], [9.867, 5.519, 5.393], [8.907, 2.259, 2.552], [1.054, 2.55, 4.523], [1.77, 5.373, 3.757], [8.709, 0.713, 7.112], [2.45, 0.517, 4.708], [1.475, 7.663, 4.827], [6.7, 6.136, 5.508], [2.158, 3.809, 9.191], [6.837, 2.508, 8.084], [4.725, 5.465, 3.816], [7.686, 8.352, 9.03], [7.174, 3.891, 0.739], [4.23, 0.364, 2.048], [2.265, 5.736, 6.551], [4.437, 5.458, 9.295], [2.108, 8.825, 2.13], [6.389, 1.214, 5.522], [3.439, 4.231, 1.693], [8.594, 7.891, 6.634], [6.802, 5.648, 8.048], [6.891, 6.455, 1.208], [1.761, 6.292, 0.256], [9.437, 9.576, 1.573], [2.854, 2.347, 6.661], [1.985, 2.081, 1.288], [5.63, 0.121, 8.271], [7.447, 4.848, 3.191], [4.764, 2.241, 9.595], [1.409, 1.095, 8.949], [8.866, 7.46, 3.066], [5.941, 2.334, 2.755], [8.018, 3.502, 5.706], [9.342, 6.059, 8.363], [7.156, 1.163, 0.338], [0.234, 8.557, 8.558], [4.933, 4.567, 6.622], [9.79, 2.878, 9.747], [3.448, 8.902, 9.759]], "Si": [[8.626, 9.056, 2.929], [6.103, 1.442, 9.094], [7.757, 5.17, 1.608], [1.382, 6.087, 5.275], [1.365, 2.471, 9.819], [5.736, 5.981, 6.828], [3.591, 8.984, 1.446], [8.9, 7.612, 8.241], [2.519, 2.11, 5.091]], "Y": [[0.925, 0.885, 2.815], [5.664, 7.38, 9.601], [0.84, 7.017, 2.278], [5.961, 3.784, 4.598], [6.551, 9.077, 6.427], [3.357, 0.599, 8.137], [9.424, 3.896, 3.931], [6.11, 7.106, 3.345], [0.342, 9.328, 6.149], [9.175, 0.448, 9.419]]}}, "structure_relaxed_by_dft": {"cubic_cell_side_angstrom": 9.982, "positions_angstrom": {"Al": [[7.601, 2.005, 6.55], [3.046, 5.049, 0.228], [7.389, 2.339, 1.711], [3.311, 4.597, 3.358]], "Mg": [[5.62, 0.479, 3.634], [3.152, 4.204, 7.327], [6.02, 4.179, 9.076], [0.121, 4.904, 9.695], [4.118, 2.278, 1.605], [8.338, 5.512, 6.582], [2.084, 7.764, 8.732], [3.222, 8.672, 5.229]], "O": [[3.594, 3.002, 4.177], [2.455, 8.988, 7.063], [4.612, 7.741, 1.719], [9.391, 5.262, 1.544], [9.466, 9.77, 4.162], [7.05, 9.306, 2.977], [5.114, 8.749, 4.752], [5.129, 7.446, 7.33], [9.837, 5.553, 5.37], [8.919, 2.251, 2.559], [1.061, 2.545, 4.54], [1.759, 5.369, 3.749], [8.68, 0.713, 7.136], [2.474, 0.51, 4.676], [1.481, 7.661, 4.84], [6.668, 6.233, 5.528], [2.185, 3.789, 9.171], [6.809, 2.541, 8.08], [4.708, 5.464, 3.811], [7.702, 8.346, 9.027], [7.207, 3.887, 0.753], [4.218, 0.361, 2.059], [2.248, 5.703, 6.53], [4.454, 5.468, 9.32], [2.1, 8.806, 2.127], [6.388, 1.215, 5.524], [3.418, 4.217, 1.687], [8.614, 7.893, 6.631], [6.81, 5.654, 8.041], [6.893, 6.449, 1.216], [1.754, 6.273, 0.239], [9.441, 9.577, 1.576], [2.908, 2.312, 6.639], [1.984, 2.041, 1.248], [5.641, 0.147, 8.267], [7.438, 4.83, 3.208], [4.778, 2.242, 9.624], [1.405, 1.098, 8.902], [8.848, 7.465, 3.064], [5.952, 2.327, 2.748], [7.996, 3.514, 5.71], [9.349, 6.062, 8.356], [7.18, 1.17, 0.315], [0.244, 8.549, 8.548], [4.925, 4.598, 6.609], [9.801, 2.878, 9.74], [3.451, 8.901, 9.771]], "Si": [[8.621, 9.06, 2.928], [6.109, 1.466, 9.094], [7.749, 5.165, 1.634], [1.364, 6.086, 5.268], [1.37, 2.463, 9.792], [5.727, 6.0, 6.85], [3.586, 8.981, 1.462], [8.908, 7.606, 8.235], [2.535, 2.097, 5.075]], "Y": [[0.937, 0.881, 2.819], [5.658, 7.405, 9.627], [0.827, 7.019, 2.296], [5.933, 3.776, 4.587], [6.558, 9.062, 6.433], [3.374, 0.585, 8.137], [9.415, 3.892, 3.945], [6.11, 7.117, 3.365], [0.331, 9.333, 6.151], [9.18, 0.428, 9.411]]}}, "run_times": ["a learned potential's quench at 7 K/ps in LAMMPS, 4 melts to a run, 4 runs (398 to 401 atoms): 3,438 to 3,697 s each on 4 vCPUs (AMD EPYC).", "a learned potential's quench of 6 small cells in LAMMPS (80 atoms): 309 s on 4 vCPUs (AMD EPYC).", "r²SCAN relaxation, 6 runs (78 to 80 atoms): 32 to 63 s each on 16 vCPUs (Intel Xeon).", "r²SCAN single point, 6 runs (78 to 80 atoms): 8 to 15 s each on 16 vCPUs (Intel Xeon).", "HSE06 single point, 6 runs (78 to 80 atoms): 24 to 42 s each on 16 vCPUs (Intel Xeon)."]}